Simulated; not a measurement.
{"series": "Adsorption of the halogens on Ir(111), with a quarter layer of O in fcc hollows (2×2)", "what_changes": "the halogen", "about": "These values are gathered from the members' own records, and the series may have further members that aren't given here. A pair of members is compared in the methods that have both. The methods disagree on it if two put it in opposite orders, each by more than any stated margin, and it's otherwise too close to tell if one is within that margin. Signs are counted likewise. A percentage is null where the mean size is within the margin. Agreement between methods doesn't show that they're right.", "quantities": [{"quantity": "adsorption energy, in eV", "methods_and_checks": ["Plane-wave PAW DFT, with one adsorbate in a periodic slab's cell. A learned potential proposed the poses, r²SCAN+rVV10 relaxed the best, and the other functionals took its lowest structure, which they relaxed again on metals and left as it was elsewhere, so another form may be lower in them. Each value is for the lowest structure found in which the adsorbate stays whole, counted from the clean slab and the free adsorbate, and is negative for binding. A member that reacted in every start, or in effect in its lowest structure, is missing. Reactions weren't searched for and no barrier was calculated, so a member with no remark on a lower product may be only metastable too. Members can also differ in their cell, as each one's coverage shows, and unlike surfaces in their slab's thickness and in how fully they're ended."], "members": [{"member": "Cl2", "note": "1.0 per nm²; Cl bonded to the surface's Ir at 2.29 Å; the search also met a lower product of a reaction, at -3.27 eV in r²SCAN+rVV10; its class is unchecked against measurements", "r²SCAN+rVV10": -1.1, "rev-vdW-DF2": -0.99, "RPBE": -0.36}, {"member": "Br2", "note": "1.0 per nm²; Br bonded to the surface's Ir at 2.45 Å; the search also met a lower product of a reaction, at -3.25 eV in r²SCAN+rVV10; its class is unchecked against measurements", "r²SCAN+rVV10": -1.31, "rev-vdW-DF2": -1.17, "RPBE": -0.48}], "agreement": {"margin": 0.05, "all methods": {"on_each_member's_sign": {"agree": 2, "disagree": 0}, "on_each_pair's_order": {"agree": 1, "disagree": 0}}, "rev-vdW-DF2 against r²SCAN+rVV10": {"on_each_member's_sign": {"agree": 2, "disagree": 0}, "on_each_pair's_order": {"agree": 1, "disagree": 0}, "mean_difference": 0.125, "mean_absolute_difference_as_percent_of_the_mean_size": 10.4, "mean_absolute_difference_in_changes_between_members_as_percent_of_their_mean_size": 14.3}, "RPBE against r²SCAN+rVV10": {"on_each_member's_sign": {"agree": 2, "disagree": 0}, "on_each_pair's_order": {"agree": 1, "disagree": 0}, "mean_difference": 0.785, "mean_absolute_difference_as_percent_of_the_mean_size": 65.1, "mean_absolute_difference_in_changes_between_members_as_percent_of_their_mean_size": 42.9}}}]}